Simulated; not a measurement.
{"material": "Fm-3m VH₂(110) on F-43m InAs(110)", "family": "metals on semiconductors and insulators", "design": {"substrate": "InAs", "film": "VH2", "fit": 1}, "method": "One abrupt interface between two stoichiometric slabs in vacuum, at 0 K, with the film strained to the substrate. Indices are on the axes of each space group's standard setting. Each crystal was relaxed beforehand in r²SCAN+rVV10 in VASP. The learned potential PET-MAD ranked its faces and endings, and with D3 chose the arrangement, and but for magnetic metals and some other magnets set the film's thinning and inner displacements and each slab's far face, which DFT holds as they are. r²SCAN+rVV10 in our DFT code (PAW, 480 eV, dipole correction) relaxed up to 6 Å on each side of the interface, and the same atoms of each slab alone, for up to three pairs of endings. The values are those of the pair with the highest work of separation less the cost of its two cuts, which is the potential's less what the bare slabs gain in DFT. Band edges are those of the unstrained bulk crystals in HSE06, plus any spin–orbit shift from r²SCAN in VASP, lined up by the atoms' potentials in each slab's middle, and followed to the interface along any field there.", "check_against_measurements": {"summary": "The barriers were compared with published measurements on 249 pairs, whatever face was measured and with a pair's two barriers related by its measured gap, and were 0.45 eV off for electrons and 0.53 for holes (root mean square), with the largest misses on wide gaps. Their differences between two substrates under one metal beat predicting none, though for electrons only narrowly without the gaps of over 5 eV, but those between two metals on one substrate didn't: they were 0.44 eV off against 0.38, though 70% of those measured at 0.2 eV or more had the right sign. The works were compared with those of 62 pairs, mostly from liquid drops on ceramics or glass and then raised by 28% (the median by which the solid metals' calculated surface energies exceed their liquids' measured surface tensions), and were 0.76 J/m² too high on average, most of all on nitrides, SiC and diamond, and their differences were worse than predicting none (1.04 against 0.54 J/m²). The dipole is unchecked. Where two metals' barriers were calculated to differ by 0.65 eV or more, the measured difference was typically a third of that, so a ranking of metals is the calculation's, and may not hold in real contacts. The 25 electron barriers that were calculated at 0.6 eV or less, with 1.5 eV or more for holes, were 0.5 eV too low on average. About a fifth of the library was added after this comparison: most of its magnets, ordered alloys and semimetals, every crystal of over 24 atoms, and those with Pr, Nd or a noble gas. Eleven electron barriers with those metals, seven of them Cr's, were then 0.77 eV off, or 0.43 without Cr on BN, which was 2.2 eV too low. Three more were stopped unfinished.", "properties": {"electron barrier": {"bar": "missed, with an error in a change of substrate of 0.63 eV, against a bar of 0.40 and 1.31 for predicting no change", "least_change_taken_as_resolved": "0.65 eV"}, "hole barrier": {"bar": "missed, with an error in a change of substrate of 0.80 eV, against a bar of 0.40 and 1.71 for predicting no change", "least_change_taken_as_resolved": "0.8 eV"}}, "failed": {"a barrier's change between two metals on one substrate": "an error of 0.44 eV, against a bar of 0.40 and 0.38 for predicting no change", "work of separation": "an error in a change of 1.04 J/m², against a bar of 0.45 and 0.54 for predicting no change"}}, "known_limit": "Against measurements of liquid metals on crystals with a gap, this method's works of separation did worse than predicting no change. They are those of ideal, clean faces, and can be many times the measured ones, above all on diamond, SiC and nitrides. Our DFT code often warns that a k-mesh, which is shifted off Γ, lacks the crystal's symmetry. For 107 bulk crystals with that warning, the HSE06 gaps were within 0.1 eV of VASP's. Its effect on the slabs is untested.", "warnings": ["VH₂ is taken to have no magnetic order, and so has no spin here, whether or not r²SCAN would give it a moment.", "Nothing tests how far the two crystals would react in time, or whether this interface could be grown. Other faces, endings or oxygen contents can give very different values."], "caution": "Some of these results are doubtful; see the notes after them.", "substrate": {"formula": "InAs", "space_group": "F-43m", "lattice_lengths_A": [6.088, 6.088, 6.088], "face": "(110)", "cells_in_the_ending": 1, "outer_planes_before_relaxing": "InAs, InAs at 2.2 Å", "on_the_relaxed_bare_face": "each element's outermost atom lies at a depth of 0.0 Å for As and 0.7 Å for In", "hse06_gap_eV": 0.29, "r2scan_rvv10_gap_without_spin_orbit_coupling_eV": 0.12, "spin_orbit_coupling_included": true, "bare_ionisation_energy_eV": 5.13, "bare_electron_affinity_eV": 4.84}, "film": {"formula": "VH2", "space_group": "Fm-3m", "lattice_lengths_A": [4.182, 4.182, 4.182], "face": "(110)", "cells_in_the_ending": 1, "outer_planes_before_relaxing": "VH₂, VH₂ at 1.5 Å, VH₂ at 3.0 Å", "on_the_relaxed_bare_face": "each element's outermost atom lies at a depth of 0.0 Å for H and 0.4 Å for V", "note": "The lattice lengths are the unstrained crystal's, and the bare levels the strained film's.", "bare_work_function_eV": 3.83}, "fit": "2 cells of VH₂(110) on 1 of InAs(110), with [001] along [1-10], in 26.2 Å² and 64 atoms; the film is strained by +2.9% and +2.9% in the plane and −1.8% along its normal", "values": {"electron_barrier_eV": -0.46, "hole_barrier_eV": 0.75, "work_of_separation_J_per_m2": 1.19, "shortest_distance_across_A": 2.43, "interface_dipole_eV": -0.55}, "standard_errors": {"electron_barrier_eV": 0.46, "hole_barrier_eV": 0.46, "interface_dipole_eV": 0.46}, "definitions": {"electron_barrier_eV": "The substrate's conduction edge less the Fermi level.", "hole_barrier_eV": "The Fermi level less the substrate's valence edge.", "work_of_separation_J_per_m2": "The energy to part the interface into two relaxed slabs, with the film still strained.", "shortest_distance_across_A": "The shortest distance between an atom of the substrate and one of the film.", "interface_dipole_eV": "How far joining raises the film's levels against the substrate's, from where a common vacuum level puts them.", "standard_errors": "Rough allowances for tied endings, a field in a slab, charge in r²SCAN's bands or a semimetal's gap on the k-mesh. They aren't statistical, and leave out the method's own error."}, "search": ["the learned potential PET-MAD, with D3's dispersion, relaxed 32 placings, and has a work of separation of 1.14 J/m² for this one", "InAs ends, before relaxing and in one cell of its face, in InAs, InAs at 2.2 Å", "VH₂ ends, before relaxing and in one cell of its face, in VH₂, VH₂ at 1.5 Å, VH₂ at 3.0 Å"], "other_endings": [], "bonding": "shortest distance across 2.43 Å (H–As, the film's atom first); contacts within 1.17 times their covalent radii and 0.7 Å of both atoms' shortest: V–As 7.6 per nm² at 2.52–2.75 Å, V–In 7.6 per nm² at 2.92–2.95 Å", "structure": {"cell_A": [[4.305, 0.0, 0.0], [0.0, 6.088, 0.0], [0.0, 0.0, 46.08]], "symbols": "In As In As In As In As In As In As In As In As In As In As In As V H H V H H V H H V H H V H H V H H V H H V H H V H H V H H V H H V H H V H H V H H", "substrate_atoms": 22, "positions_from_the_learned_potential_A": [[0.0, 0.43, 7.49], [2.16, 1.72, 6.76], [2.16, 3.03, 9.07], [0.01, 4.55, 9.2], [0.0, 0.02, 11.35], [2.16, 1.55, 11.29], [2.15, 3.04, 13.47], [0.0, 4.57, 13.47], [4.3, 6.09, 15.62], [2.15, 1.52, 15.62], [2.15, 3.04, 17.77], [4.3, 4.57, 17.77], [0.0, 0.0, 19.92], [2.15, 1.52, 19.92], [2.15, 3.04, 22.07], [0.0, 4.57, 22.07], [4.3, 6.08, 24.22], [2.15, 1.5, 24.22], [2.15, 3.1, 26.28], [4.3, 4.6, 26.42], [4.28, 0.06, 28.56], [2.13, 1.68, 28.55], [2.16, 5.65, 38.83], [3.2, 1.2, 39.32], [1.13, 1.19, 39.32], [0.01, 1.41, 37.87], [0.93, 5.96, 37.69], [3.4, 5.96, 37.7], [2.16, 5.9, 36.34], [3.24, 1.36, 36.34], [1.09, 1.35, 36.34], [0.02, 1.35, 34.91], [1.07, 5.92, 34.91], [3.26, 5.92, 34.91], [2.17, 5.91, 33.46], [3.19, 1.34, 33.51], [1.15, 1.34, 33.51], [0.02, 1.34, 32.1], [1.03, 5.92, 32.05], [3.3, 5.92, 32.05], [2.17, 6.0, 30.67], [3.22, 1.42, 30.76], [1.12, 1.42, 30.76], [2.16, 2.61, 38.83], [3.2, 4.24, 39.32], [1.13, 4.23, 39.32], [0.01, 4.45, 37.87], [0.93, 2.92, 37.69], [3.4, 2.92, 37.7], [2.16, 2.85, 36.34], [3.24, 4.4, 36.34], [1.09, 4.4, 36.34], [0.02, 4.4, 34.91], [1.07, 2.88, 34.91], [3.26, 2.88, 34.91], [2.17, 2.89, 33.49], [3.23, 4.41, 33.45], [1.1, 4.4, 33.45], [0.01, 4.41, 31.93], [0.99, 2.89, 32.12], [3.35, 2.89, 32.13], [2.17, 2.96, 30.84], [3.21, 4.46, 30.46], [1.12, 4.45, 30.45]], "relaxed_positions_A": [[0.0, 0.43, 7.49], [2.16, 1.72, 6.76], [2.16, 3.03, 9.07], [0.01, 4.55, 9.2], [0.0, 0.02, 11.35], [2.16, 1.55, 11.29], [2.15, 3.04, 13.47], [0.0, 4.57, 13.47], [4.3, 6.09, 15.62], [2.15, 1.52, 15.62], [2.15, 3.04, 17.77], [4.3, 4.57, 17.77], [0.0, 0.0, 19.92], [2.15, 1.52, 19.92], [2.15, 3.04, 22.07], [0.0, 4.57, 22.07], [4.31, 6.06, 24.25], [2.16, 1.49, 24.2], [2.16, 3.06, 26.3], [4.31, 4.58, 26.44], [4.3, -0.02, 28.65], [2.14, 1.71, 28.58], [2.15, 5.7, 38.84], [3.2, 1.24, 39.33], [1.12, 1.23, 39.33], [0.01, 1.45, 37.88], [0.93, 6.01, 37.7], [3.39, 6.01, 37.71], [2.16, 5.94, 36.35], [3.24, 1.4, 36.36], [1.09, 1.4, 36.35], [0.01, 1.4, 34.92], [1.07, 5.96, 34.93], [3.26, 5.96, 34.93], [2.16, 5.94, 33.49], [3.17, 1.38, 33.52], [1.15, 1.38, 33.52], [0.01, 1.38, 32.13], [1.04, 5.95, 32.05], [3.28, 5.95, 32.05], [2.16, 5.97, 30.65], [3.21, 1.44, 30.76], [1.11, 1.44, 30.77], [2.15, 2.65, 38.84], [3.2, 4.29, 39.33], [1.12, 4.27, 39.33], [0.01, 4.49, 37.88], [0.93, 2.96, 37.7], [3.39, 2.96, 37.71], [2.16, 2.9, 36.35], [3.24, 4.44, 36.36], [1.09, 4.44, 36.35], [0.01, 4.44, 34.92], [1.07, 2.92, 34.93], [3.26, 2.92, 34.93], [2.16, 2.93, 33.51], [3.24, 4.43, 33.44], [1.08, 4.43, 33.44], [0.01, 4.43, 31.94], [1.01, 2.92, 32.09], [3.31, 2.92, 32.08], [2.16, 2.98, 30.75], [3.19, 4.46, 30.39], [1.13, 4.46, 30.39]], "largest_force_eV_per_A": 0.059}, "notes_on_the_results": {"warnings": ["r²SCAN all but closes InAs's gap, so its edges are less sure.", "The Fermi level has reached r²SCAN's own conduction band, whose carriers hold it back, so the barriers are less sure. The edges are read just behind the relaxed atoms.", "A negative barrier's size isn't reliable, since the edges were corrected after the charge had settled, and the k-mesh misses the band's extremum. It means that there is little or no barrier, and that the other is about the gap."]}, "run_times": ["structure search with the learned potential PET-MAD and D3 (64 atoms): 128 s on 16 vCPUs (AMD EPYC).", "r²SCAN+rVV10 potentials and edges of a bulk crystal in our DFT code (2 atoms): 4 s on 16 vCPUs (AMD EPYC).", "HSE06 band edges of a bulk crystal in our DFT code (2 atoms): 6 s on 16 vCPUs (AMD EPYC).", "r²SCAN+rVV10 relaxation of a slab in our DFT code, 3 runs (22 to 64 atoms): 48 to 138 s each on 16 vCPUs (AMD EPYC, Intel Xeon).", "r²SCAN+rVV10 single point of a slab in our DFT code, 3 runs (22 to 64 atoms): 18 to 73 s each on 16 vCPUs (AMD EPYC, Intel Xeon)."]}